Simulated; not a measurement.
{"formula": "TaMoC", "space_group": "P4/nmm", "property": "plasma frequency and Fermi velocity", "method": {"name": "r²SCAN", "program": "The DFT code and BoltzTraP2 26.3.1", "known_error": "In our tests on 28 metals, its plasma frequencies missed the measured ones by 13% in the median and were mostly too high, most of all in the magnets Fe and FeSn, at 1.7 and 2.6 times the measured."}, "notes": ["BoltzTraP2 interpolated the bands from 594 irreducible k-points. The sums over the Fermi surface are at 300 K, without spin–orbit coupling. The plasma frequency is Drude's, unscreened. All electrons are taken to have one mean free path λ, which isn't calculated. Correlations that make electrons heavier are left out."], "structure": {"origin_choice": 2, "cell": {"a": 3.168, "c": 7.684}, "sites": [["Ta", "2c", 0.25, 0.25, 0.1437], ["Mo", "2c", 0.25, 0.25, 0.587], ["C", "2c", 0.25, 0.25, 0.8627]], "relaxed_in": "r²SCAN", "starting_structure": "a guess, made by putting other elements into another crystal's structure, and relaxing or resizing it with learned potentials"}, "values": {"plasma_frequency_eV": 6.0, "rms_fermi_velocity_1e5_m_per_s": 5.47, "resistivity_times_mean_free_path_1e-16_ohm_m2": 8.68, "lowest_plasma_frequency_eV": 5.7, "highest_plasma_frequency_eV": 6.15, "resistivity_times_mean_free_path_along_best_axis_1e-16_ohm_m2": 8.43, "resistivity_times_mean_free_path_along_worst_axis_1e-16_ohm_m2": 9.23}, "ground_state": {"method": "r²SCAN", "program": "dft", "energy_above_hull_meV_per_atom": 3, "magnetic_order": "none"}, "notes_on_the_results": {"notes": ["The plasma frequency is 6.15 eV in the ab plane and 5.70 along c, with a root mean square of 6.00.", "The resistivity times λ is 8.43 × 10⁻¹⁶ Ω m² in the ab plane and 9.23 along c, with a harmonic mean of 8.68."]}, "run_times": {"this_property": ["r²SCAN single point with band energies, 4 runs (6 atoms, 576 k-points): from 8 s (bands at 105 k-points) to 14 s (bands at 320 k-points) on 4 vCPUs (AMD EPYC), summing to 42 s.", "r²SCAN single point with band energies (6 atoms, 576 k-points, bands at 594 k-points): 7 s on 16 vCPUs (AMD EPYC).", "BoltzTraP2, band interpolation and Boltzmann transport, 3 runs (6 atoms): from 10 s (4 bands, 105 irreducible k-points) to 13 s (5 bands, 594 irreducible k-points) on 4 vCPUs (AMD EPYC), summing to 34 s.", "Together these used 6.9 vCPU-minutes."]}}